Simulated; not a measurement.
{"series": "The size of Rh on a site of Hf in crystals with a gap, at the charge -1", "what_changes": "the host", "about": "These values are gathered from the members' own records, and the series may have further members that aren't given here. A pair of members is compared in the methods that have both. The methods disagree on it if two put it in opposite orders, each by more than any stated margin, and it's otherwise too close to tell if one is within that margin. Signs are counted likewise. A percentage is null where the mean size is within the margin. Agreement between methods doesn't show that they're right.", "quantities": [{"quantity": "the relaxation volume with the Fermi level tied to the valence band's edge, in Å³", "methods_and_checks": ["Plane-wave PAW DFT, from supercells' stresses, with each method on its own lattice. Against measurements, and as a share of their mean size, HSE06 missed the volumes of 12 dopants in Si, Ge, GaAs and diamond by 20% on average, the pressure shifts of 16 levels in Si, Ge, GaAs and InP by 19%, and the traceless dipoles of 6 defects in Si and diamond by 26%, with every clear sign right. Most of those levels' shifts are largely the band's own. No other host was checked, and so no oxide or nitride."], "members": [{"member": "monoclinic HfO2", "HSE06": -0.3, "DD-r²SCAN": 1.2, "r²SCAN": 1.2}, {"member": "polar Hf0.5Zr0.5O2 with its cations ordered", "HSE06": 1.2, "DD-r²SCAN": 1.1, "r²SCAN": 1.4}], "agreement": {"margin": 0.7, "all methods": {"on_each_member's_sign": {"agree": 1, "disagree": 0, "too_close_to_tell": 1}, "on_each_pair's_order": {"agree": 0, "disagree": 0, "too_close_to_tell": 1}}, "DD-r²SCAN against HSE06": {"on_each_member's_sign": {"agree": 1, "disagree": 0, "too_close_to_tell": 1}, "on_each_pair's_order": {"agree": 0, "disagree": 0, "too_close_to_tell": 1}, "mean_difference": 0.7, "mean_absolute_difference_as_percent_of_the_mean_size": 106.7, "mean_absolute_difference_in_changes_between_members_as_percent_of_their_mean_size": 106.7}, "r²SCAN against HSE06": {"on_each_member's_sign": {"agree": 1, "disagree": 0, "too_close_to_tell": 1}, "on_each_pair's_order": {"agree": 0, "disagree": 0, "too_close_to_tell": 1}, "mean_difference": 0.85, "mean_absolute_difference_as_percent_of_the_mean_size": 113.3, "mean_absolute_difference_in_changes_between_members_as_percent_of_their_mean_size": 86.7}}}]}